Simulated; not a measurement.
{"material": "Pm-3m LaCd(100) on I-42d CuInTe₂(001)", "family": "metals on semiconductors and insulators", "design": {"substrate": "CuInTe2", "film": "LaCd", "fit": 1}, "method": "One abrupt interface between two stoichiometric slabs in vacuum, at 0 K, with the film strained to the substrate. Indices are on the axes of each space group's standard setting. Each crystal was relaxed beforehand in r²SCAN+rVV10 in VASP. The learned potential PET-MAD ranked its faces and endings, and with D3 chose the arrangement, and but for magnetic metals and some other magnets set the film's thinning and inner displacements and each slab's far face, which DFT holds as they are. r²SCAN+rVV10 in our DFT code (PAW, 480 eV, dipole correction) relaxed up to 6 Å on each side of the interface, and the same atoms of each slab alone, for up to three pairs of endings. The values are those of the pair with the highest work of separation less the cost of its two cuts, which is the potential's less what the bare slabs gain in DFT. Band edges are those of the unstrained bulk crystals in HSE06, plus any spin–orbit shift from r²SCAN in VASP, lined up by the atoms' potentials in each slab's middle, and followed to the interface along any field there.", "check_against_measurements": {"summary": "The barriers were compared with published measurements on 249 pairs, whatever face was measured and with a pair's two barriers related by its measured gap, and were 0.45 eV off for electrons and 0.53 for holes (root mean square), with the largest misses on wide gaps. Their differences between two substrates under one metal beat predicting none, though for electrons only narrowly without the gaps of over 5 eV, but those between two metals on one substrate didn't: they were 0.44 eV off against 0.38, though 70% of those measured at 0.2 eV or more had the right sign. The works were compared with those of 62 pairs, mostly from liquid drops on ceramics or glass and then raised by 28% (the median by which the solid metals' calculated surface energies exceed their liquids' measured surface tensions), and were 0.76 J/m² too high on average, most of all on nitrides, SiC and diamond, and their differences were worse than predicting none (1.04 against 0.54 J/m²). The dipole is unchecked. Where two metals' barriers were calculated to differ by 0.65 eV or more, the measured difference was typically a third of that, so a ranking of metals is the calculation's, and may not hold in real contacts. The 25 electron barriers that were calculated at 0.6 eV or less, with 1.5 eV or more for holes, were 0.5 eV too low on average. About a fifth of the library was added after this comparison: most of its magnets, ordered alloys and semimetals, every crystal of over 24 atoms, and those with Pr, Nd or a noble gas. Eleven electron barriers with those metals, seven of them Cr's, were then 0.77 eV off, or 0.43 without Cr on BN, which was 2.2 eV too low. Three more were stopped unfinished.", "properties": {"electron barrier": {"bar": "missed, with an error in a change of substrate of 0.63 eV, against a bar of 0.40 and 1.31 for predicting no change", "least_change_taken_as_resolved": "0.65 eV"}, "hole barrier": {"bar": "missed, with an error in a change of substrate of 0.80 eV, against a bar of 0.40 and 1.71 for predicting no change", "least_change_taken_as_resolved": "0.8 eV"}}, "failed": {"a barrier's change between two metals on one substrate": "an error of 0.44 eV, against a bar of 0.40 and 0.38 for predicting no change", "work of separation": "an error in a change of 1.04 J/m², against a bar of 0.45 and 0.54 for predicting no change"}}, "known_limit": "Against measurements of liquid metals on crystals with a gap, this method's works of separation did worse than predicting no change. They are those of ideal, clean faces, and can be many times the measured ones, above all on diamond, SiC and nitrides. Our DFT code often warns that a k-mesh, which is shifted off Γ, lacks the crystal's symmetry. For 107 bulk crystals with that warning, the HSE06 gaps were within 0.1 eV of VASP's. Its effect on the slabs is untested.", "warnings": ["Nothing tests how far the two crystals would react in time, or whether this interface could be grown. Other faces, endings or oxygen contents can give very different values."], "caution": "Some of these results are doubtful; see the notes after them.", "substrate": {"formula": "CuInTe2", "space_group": "I-42d", "lattice_lengths_A": [6.209, 6.209, 12.407], "face": "(001)", "cells_in_the_ending": 1, "outer_planes_before_relaxing": "Te, CuIn at 1.6 Å (the cut goes through a plane of Te₂, and leaves it partly filled, with Te)", "on_the_relaxed_bare_face": "each element's outermost atom lies at a depth of 0.0 Å for Te, 2.0 Å for Cu and 2.1 Å for In", "hse06_gap_eV": 0.83, "r2scan_rvv10_gap_without_spin_orbit_coupling_eV": 0.46, "spin_orbit_coupling_included": true, "bare_ionisation_energy_eV": 5.65, "bare_electron_affinity_eV": 4.82}, "film": {"formula": "LaCd", "space_group": "Pm-3m", "lattice_lengths_A": [3.905, 3.905, 3.905], "face": "(100)", "cells_in_the_ending": 1, "outer_planes_before_relaxing": "La, Cd at 2.0 Å", "on_the_relaxed_bare_face": "each element's outermost atom lies at a depth of 0.0 Å for La and 1.7 Å for Cd", "note": "The lattice lengths are the unstrained crystal's, and the bare levels the strained film's.", "bare_work_function_eV": 2.81}, "fit": "5 cells of LaCd(100) on 2 of CuInTe₂(001), with [02-1] along [110], in 77.1 Å² and 94 atoms; the film is strained by +0.5% and +0.5% in the plane and −1.0% along its normal", "values": {"electron_barrier_eV": 0.41, "hole_barrier_eV": 0.42, "work_of_separation_J_per_m2": 2.43, "shortest_distance_across_A": 2.98, "interface_dipole_eV": -2.42}, "standard_errors": {}, "definitions": {"electron_barrier_eV": "The substrate's conduction edge less the Fermi level.", "hole_barrier_eV": "The Fermi level less the substrate's valence edge.", "work_of_separation_J_per_m2": "The energy to part the interface into two relaxed slabs, with the film still strained.", "shortest_distance_across_A": "The shortest distance between an atom of the substrate and one of the film.", "interface_dipole_eV": "How far joining raises the film's levels against the substrate's, from where a common vacuum level puts them."}, "search": ["the learned potential PET-MAD, with D3's dispersion, relaxed 32 placings of 2 pairs of endings, and has a work of separation of 2.35 J/m² for this one", "CuInTe₂ ends, before relaxing and in one cell of its face, in Te, CuIn at 1.6 Å (the cut goes through a plane of Te₂, and leaves it partly filled, with Te)", "LaCd ends, before relaxing and in one cell of its face, in La, Cd at 2.0 Å"], "other_endings": ["in the same DFT with LaCd ending in Cd, La at 2.0 Å, which ranks 0.83 J/m² behind: electron barrier 0.48 eV, hole barrier 0.35 eV, dipole −1.32 eV and work of separation 1.61 J/m², with a bare work function of 3.98 eV for LaCd and Cd–Cu nearest across (its joined cell's furthest atom, of La, moved 1.19 Å; less sure, for the start of a reaction or of mixing and a slab that may have changed form)"], "bonding": "shortest distance across 2.98 Å (La–Cu, the film's atom first); contacts within 1.17 times their covalent radii and 0.7 Å of both atoms' shortest: La–Cu 5.2 per nm² at 2.98–3.12 Å, Cd–In 1.3 per nm² at 3.03 Å, Cd–Te 1.3 per nm² at 3.04 Å, La–Te 16.9 per nm² at 3.15–3.44 Å, La–In 10.4 per nm² at 3.27–3.71 Å", "structure": {"cell_A": [[6.209, 6.209, 0.0], [-6.209, 6.209, 0.0], [0.0, 0.0, 50.4]], "symbols": "Te Cu In Te Te Cu In Te Te Cu In Te Te Cu In Te Te Cu In Te Te Cu In Te Te Cu In Te Te Cu In Te Te Cu In Te Te Cu In Te Te Cu In Te Te Cu In Te Te Cu In Te Te Cu In Te Te Cu In Te Te Cu In Te Cd La Cd La Cd La Cd La Cd La Cd La Cd La Cd La Cd La Cd La Cd La Cd La Cd La Cd La Cd La", "substrate_atoms": 64, "positions_from_the_learned_potential_A": [[1.67, 4.45, 7.35], [0.49, 9.88, 9.38], [2.63, 5.71, 9.47], [-1.47, 10.65, 10.83], [1.56, 1.75, 10.78], [-3.09, 9.3, 12.35], [0.0, 0.04, 12.4], [-1.76, 7.76, 13.93], [1.76, 4.66, 13.93], [3.1, 6.21, 15.48], [-0.0, 9.31, 15.48], [-4.66, 7.55, 17.03], [4.66, 4.87, 17.03], [6.21, 6.21, 18.58], [3.1, 3.1, 18.58], [1.34, 4.66, 20.13], [-1.34, 7.76, 20.13], [-0.0, 9.31, 21.68], [3.1, 6.21, 21.68], [-1.55, 10.65, 23.24], [1.55, 1.76, 23.24], [3.1, 3.1, 24.79], [6.21, 6.21, 24.79], [-1.76, 7.76, 26.34], [1.76, 4.66, 26.34], [3.19, 6.12, 27.9], [0.03, 9.23, 27.83], [-4.24, 8.03, 29.48], [-1.32, 11.09, 29.41], [-5.65, 6.22, 30.58], [2.31, 4.51, 30.93], [-1.31, 7.73, 32.2], [1.67, 10.66, 7.35], [0.49, 3.67, 9.38], [-3.58, 5.71, 9.47], [-1.47, 4.44, 10.83], [1.56, 7.95, 10.78], [-3.09, 3.09, 12.35], [0.0, 6.25, 12.4], [4.44, 7.76, 13.93], [-4.44, 4.66, 13.93], [-3.1, 6.21, 15.48], [-0.0, 3.1, 15.48], [1.55, 7.55, 17.03], [-1.55, 4.87, 17.03], [-0.0, 6.21, 18.58], [3.1, 9.31, 18.58], [1.34, 10.87, 20.13], [-1.34, 1.55, 20.13], [-0.0, 3.1, 21.68], [-3.1, 6.21, 21.68], [-1.55, 4.44, 23.24], [1.55, 7.97, 23.24], [3.1, 9.31, 24.79], [-0.0, 6.21, 24.79], [4.44, 7.76, 26.34], [-4.44, 4.66, 26.34], [-3.11, 6.23, 27.91], [-0.03, 3.09, 27.93], [1.69, 7.6, 29.42], [-1.8, 4.7, 29.5], [0.07, 6.01, 30.63], [1.9, 10.15, 31.06], [-1.31, 1.54, 31.84], [2.46, 8.87, 43.05], [-1.26, 1.41, 41.25], [2.47, 8.87, 39.31], [-1.24, 1.39, 37.77], [2.1, 9.32, 35.15], [-1.29, 1.49, 34.9], [-4.99, 6.38, 43.05], [-2.5, 5.14, 41.25], [-4.98, 6.39, 39.31], [-2.29, 5.09, 37.19], [-4.69, 6.02, 35.2], [-1.83, 4.68, 32.9], [-1.26, 7.63, 43.05], [1.22, 6.38, 41.25], [-1.25, 7.63, 39.31], [1.28, 6.62, 37.19], [-1.26, 7.65, 35.21], [1.78, 7.07, 32.84], [3.7, 5.14, 43.05], [-0.02, 10.11, 41.25], [3.72, 5.14, 39.31], [-0.22, 10.19, 37.2], [3.33, 4.86, 35.23], [-0.73, 10.81, 32.79], [-0.02, 3.9, 43.05], [2.46, 2.66, 41.25], [-0.01, 3.9, 39.31], [2.4, 2.46, 37.21], [0.42, 4.26, 35.18], [1.8, 2.02, 32.85]], "relaxed_positions_A": [[1.67, 4.45, 7.35], [0.49, 9.88, 9.38], [2.63, 5.71, 9.47], [-1.47, 10.65, 10.83], [1.56, 1.75, 10.78], [-3.09, 9.3, 12.35], [0.0, 0.04, 12.4], [-1.76, 7.76, 13.93], [1.76, 4.66, 13.93], [3.1, 6.21, 15.48], [0.0, 9.31, 15.48], [-4.66, 7.55, 17.03], [4.66, 4.87, 17.03], [6.21, 6.21, 18.58], [3.1, 3.1, 18.58], [1.34, 4.66, 20.13], [-1.34, 7.76, 20.13], [0.0, 9.31, 21.68], [3.1, 6.21, 21.68], [-1.55, 10.65, 23.24], [1.55, 1.76, 23.24], [3.1, 3.1, 24.79], [6.21, 6.21, 24.79], [-1.76, 7.76, 26.34], [1.76, 4.66, 26.34], [3.1, 6.24, 27.87], [-0.01, 9.28, 27.91], [-4.42, 7.86, 29.46], [-1.63, 11.02, 29.4], [-5.86, 6.03, 30.58], [2.15, 4.17, 31.22], [-1.29, 7.55, 32.11], [1.67, 10.66, 7.35], [0.49, 3.67, 9.38], [-3.58, 5.71, 9.47], [-1.47, 4.44, 10.83], [1.56, 7.95, 10.78], [-3.09, 3.09, 12.35], [0.0, 6.25, 12.4], [4.44, 7.76, 13.93], [-4.44, 4.66, 13.93], [-3.1, 6.21, 15.48], [0.0, 3.1, 15.48], [1.55, 7.55, 17.03], [-1.55, 4.87, 17.03], [0.0, 6.21, 18.58], [3.1, 9.31, 18.58], [1.34, 10.87, 20.13], [-1.34, 1.55, 20.13], [0.0, 3.1, 21.68], [-3.1, 6.21, 21.68], [-1.55, 4.44, 23.24], [1.55, 7.97, 23.24], [3.1, 9.31, 24.79], [0.0, 6.21, 24.79], [4.44, 7.76, 26.34], [-4.44, 4.66, 26.34], [-3.09, 6.23, 27.88], [-0.05, 3.11, 27.91], [1.74, 7.77, 29.49], [-1.76, 4.73, 29.48], [0.27, 5.93, 30.57], [1.98, 10.39, 31.38], [-1.31, 1.34, 32.01], [2.84, 8.55, 43.16], [-0.88, 1.1, 41.36], [2.85, 8.56, 39.41], [-0.85, 1.07, 37.79], [2.1, 10.04, 34.39], [-1.78, 1.67, 35.12], [-4.61, 6.07, 43.16], [-2.12, 4.83, 41.36], [-4.6, 6.07, 39.41], [-2.08, 4.85, 37.23], [-4.85, 6.24, 35.72], [-1.21, 4.44, 32.76], [-0.88, 7.31, 43.16], [1.6, 6.07, 41.36], [-0.87, 7.31, 39.41], [1.53, 6.24, 37.34], [-1.09, 7.54, 35.14], [1.81, 7.06, 32.86], [4.08, 4.83, 43.16], [0.36, 9.79, 41.36], [4.1, 4.83, 39.41], [0.25, 9.77, 37.23], [3.64, 4.69, 35.51], [-0.99, 10.62, 32.76], [0.36, 3.59, 43.16], [2.84, 2.34, 41.36], [0.37, 3.59, 39.41], [2.89, 2.27, 37.51], [0.78, 3.65, 35.39], [1.83, 1.35, 32.85]], "largest_force_eV_per_A": 0.074}, "notes_on_the_results": {"warnings": ["CuInTe₂'s bare levels, and so the dipole, are those of its partly filled plane, and may be far from a real surface's. So may the line-up, where the crystals hardly bond.", "The joined cell has rearranged, moving an atom of In in CuInTe₂ by 1.6 Å and an atom of Cd in LaCd by 2.0 Å, and another search could end elsewhere.", "The crystals have begun to react or mix, and the values include that. These atoms have lost at least half of their shortest bonds to their own crystal, and are bonded to the other: 1 Te of CuInTe₂ (from In to Cd) and 1 Te of CuInTe₂ (from In to La).", "In the joined cell, through much of the slab of LaCd, some distances between neighbours have changed by about 0.4 Å beyond any strain, so it may no longer have the structure that is named."]}, "run_times": ["structure search with the learned potential PET-MAD and D3 (94 atoms): 151 s on 16 vCPUs (AMD EPYC).", "r²SCAN+rVV10 potentials and edges of a bulk crystal in our DFT code (8 atoms): 7 s on 16 vCPUs (AMD EPYC).", "HSE06 band edges of a bulk crystal in our DFT code (8 atoms): 14 s on 16 vCPUs (AMD EPYC).", "r²SCAN+rVV10 relaxation of a slab in our DFT code, 2 runs (64 to 94 atoms): 71 to 861 s each on 16 vCPUs (AMD EPYC).", "r²SCAN+rVV10 single point of a slab in our DFT code, 2 runs (64 to 94 atoms): 89 to 259 s each on 16 vCPUs (AMD EPYC).", "r²SCAN+rVV10 relaxation of a slab in our DFT code, 3 runs (30 to 94 atoms): 107 to 1,304 s each on 16 vCPUs (AMD EPYC).", "r²SCAN+rVV10 single point of a slab in our DFT code, 3 runs (30 to 94 atoms): 64 to 3,414 s each on 16 vCPUs (AMD EPYC)."]}